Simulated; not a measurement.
{"material": "C2/c Y₂GeO₅(20-1) on P6₃/mmc AgAlO₂(11-20)", "family": "junctions of semiconductors and insulators", "design": {"substrate": "AgAlO2", "film": "Y2GeO5", "fit": 1}, "method": "One abrupt interface between two stoichiometric slabs in vacuum, at 0 K, with the film strained to the substrate. Indices are on the axes of each space group's standard setting. Each crystal was relaxed beforehand in r²SCAN+rVV10 in VASP. The learned potential PET-MAD ranked its faces and endings, and with D3 chose the arrangement, and but for magnetic metals and some other magnets set the film's thinning and inner displacements and each slab's far face, which DFT holds as they are. r²SCAN+rVV10 in our DFT code (PAW, 480 eV, dipole correction) relaxed up to 6 Å on each side of the interface, and the same atoms of each slab alone, for up to three pairs of endings. The values are those of the pair with the highest work of separation less the cost of its two cuts, which is the potential's less what the bare slabs gain in DFT. Band edges are those of the unstrained bulk crystals in HSE06, plus any spin–orbit shift from r²SCAN in VASP, lined up by the atoms' potentials in each slab's middle, and followed to the interface along any field there.", "check_against_measurements": {"summary": "The valence offsets were compared with published measurements on 103 pairs, whatever face was measured, and the conduction offsets on 40, many of them derived from measured gaps. They were 0.91 and 0.93 eV off (root mean square). Half of the valence offsets were within 0.38 eV, but 19 missed by over 1 eV, and the worst by 3.9 eV. Sorted afterwards, those with a face that is said to be made neutral by a partly filled plane, or with a warning of a field, did no better than predicting no change, and those with a gap of over 6 eV were about 1.2 eV off. The work and the dipole are unchecked. About a fifth of the library was added after this comparison: most of its magnets, ordered alloys and semimetals, every crystal of over 24 atoms, and those with Pr, Nd or a noble gas.", "properties": {"valence offset": {"bar": "missed, with a mean error in a change of 0.92 eV, against a bar of 0.35 and 1.76 for predicting no change", "least_change_taken_as_resolved": "0.95 eV"}, "conduction offset": {"bar": "missed, with a mean error in a change of 0.70 eV, against a bar of 0.35 and 1.42 for predicting no change", "least_change_taken_as_resolved": "0.95 eV"}}}, "known_limit": "Our DFT code often warns that a k-mesh, which is shifted off Γ, lacks the crystal's symmetry. For 107 bulk crystals with that warning, the HSE06 gaps were within 0.1 eV of VASP's. Its effect on the slabs is untested.", "warnings": ["Only those faces of Y₂GeO₅ that have small cells were tried, so it may have one of lower energy.", "Nothing tests how far the two crystals would react in time, or whether this interface could be grown. Other faces, endings or oxygen contents can give very different values."], "caution": "Some of these results are doubtful; see the notes after them.", "substrate": {"formula": "AgAlO2", "space_group": "P6_3/mmc", "lattice_lengths_A": [2.869, 2.869, 12.224], "face": "(11-20)", "cells_in_the_ending": 1, "outer_planes_before_relaxing": "Ag₂Al₂O₄, Ag₂Al₂O₄ at 1.4 Å, Ag₂Al₂O₄ at 2.9 Å", "on_the_relaxed_bare_face": "each element's outermost atom lies at a depth of 0.0 Å for Ag, 0.1 Å for O and 0.4 Å for Al", "hse06_gap_eV": 2.88, "r2scan_rvv10_gap_without_spin_orbit_coupling_eV": 1.92, "spin_orbit_coupling_included": true, "bare_ionisation_energy_eV": 6.08, "bare_electron_affinity_eV": 3.2}, "film": {"formula": "Y2GeO5", "space_group": "C2/c", "lattice_lengths_A": [14.874, 6.804, 10.409], "face": "(20-1)", "cells_in_the_ending": 1, "outer_planes_before_relaxing": "O, YO at 1.2 Å, YGeO at 1.5 Å, O₂ at 1.8 Å", "on_the_relaxed_bare_face": "each element's outermost atom lies at a depth of 0.0 Å for O, 1.1 Å for Y and 1.1 Å for Ge", "note": "The lattice lengths are the unstrained crystal's, and the bare levels the strained film's.", "hse06_gap_eV": 5.86, "r2scan_rvv10_gap_without_spin_orbit_coupling_eV": 4.73, "spin_orbit_coupling_included": true, "bare_ionisation_energy_eV": 7.6, "bare_electron_affinity_eV": 1.74}, "fit": "2 cells of Y₂GeO₅(20-1) on 2 of AgAlO₂(11-20), with [112] along [1-100], in 121.5 Å² and 368 atoms; the film is strained by +2.9% and −4.0% in the plane and +0.6% along its normal", "values": {"valence_offset_eV": -1.56, "conduction_offset_eV": 1.42, "work_of_separation_J_per_m2": 1.36, "shortest_distance_across_A": 1.76, "interface_dipole_eV": -0.04, "alignment": "straddling (type I), with the lower conduction edge in AgAlO₂ and the higher valence edge in AgAlO₂"}, "standard_errors": {}, "definitions": {"valence_offset_eV": "The film's valence edge less the substrate's.", "conduction_offset_eV": "The film's conduction edge less the substrate's.", "work_of_separation_J_per_m2": "The energy to part the interface into two relaxed slabs, with the film still strained.", "shortest_distance_across_A": "The shortest distance between an atom of the substrate and one of the film.", "interface_dipole_eV": "How far joining raises the film's levels against the substrate's, from where a common vacuum level puts them."}, "search": ["the learned potential PET-MAD, with D3's dispersion, relaxed 32 placings, and has a work of separation of 1.37 J/m² for this one", "AgAlO₂ ends, before relaxing and in one cell of its face, in Ag₂Al₂O₄, Ag₂Al₂O₄ at 1.4 Å, Ag₂Al₂O₄ at 2.9 Å", "Y₂GeO₅ ends, before relaxing and in one cell of its face, in O, YO at 1.2 Å, YGeO at 1.5 Å, O₂ at 1.8 Å"], "other_endings": [], "bonding": "shortest distance across 1.76 Å (O–Al, the film's atom first); contacts within 1.17 times their covalent radii and 0.7 Å of both atoms' shortest: O–Al 4.1 per nm² at 1.76–2.13 Å, Ge–O 0.8 per nm² at 1.82 Å, Y–O 3.3 per nm² at 2.24–2.79 Å, Y–Ag 2.5 per nm² at 3.02–3.38 Å", "structure": {"cell_A": [[-9.939, 0.0, 0.0], [-4.97, -12.224, 0.0], [0.0, 0.0, 50.4]], "symbols": "Ag Ag Al Al O O O O Ag Ag Al Al O O O O Ag Ag Al Al O O O O Ag Ag Al Al O O O O Ag Ag Al Al O O O O Ag Ag Al Al O O O O Ag Ag Al Al O O O O Ag Ag Al Al O O O O Ag Ag Al Al O O O O Ag Ag Al Al O O O O Ag Ag Al Al O O O O Ag Ag Al Al O O O O Ag Ag Al Al O O O O Ag Ag Al Al O O O O Ag Ag Al Al O O O O Ag Ag Al Al O O O O Ag Ag Al Al O O O O Ag Ag Al Al O O O O Ag Ag Al Al O O O O Ag Ag Al Al O O O O Ag Ag Al Al O O O O Ag Ag Al Al O O O O Ag Ag Al Al O O O O Ag Ag Al Al O O O O Ag Ag Al Al O O O O Ag Ag Al Al O O O O O O Y O Y Ge O O O O Ge Y O Y O O O O Y O Y Ge O O O O Ge Y O Y O O O O Y O Y Ge O O O O Ge Y O Y O O O O Y O Y Ge O O O O Ge Y O Y O O O O Y O Y Ge O O O O Ge Y O Y O O O O Y O Y Ge O O O O Ge Y O Y O O O O Y O Y Ge O O O O Ge Y O Y O O O O Y O Y Ge O O O O Ge Y O Y O O O O Y O Y Ge O O O O Ge Y O Y O O O O Y O Y Ge O O O O Ge Y O Y O O", "substrate_atoms": 208, "positions_from_the_learned_potential_A": [[-6.46, -9.17, 7.04], [-8.44, -3.06, 7.04], [-4.97, -0.0, 7.41], [-9.94, -6.12, 7.4], [-6.43, -11.29, 7.1], [-8.48, -0.94, 7.11], [-8.48, -5.18, 7.1], [-6.43, -7.05, 7.11], [-9.04, -9.17, 8.54], [-5.87, -3.06, 8.54], [-2.48, -0.0, 8.46], [-7.45, -6.11, 8.46], [-9.05, -11.24, 8.62], [-5.86, -0.98, 8.62], [-5.86, -5.13, 8.62], [-9.05, -7.09, 8.62], [-6.59, -9.17, 9.99], [-8.32, -3.06, 9.99], [-4.97, -0.0, 10.08], [-9.94, -6.11, 10.08], [-6.61, -11.28, 10.0], [-8.3, -0.95, 10.01], [-8.3, -5.17, 10.0], [-6.61, -7.06, 10.01], [-9.1, -9.17, 11.44], [-5.81, -3.06, 11.44], [-7.46, -12.22, 11.43], [-7.45, -6.11, 11.43], [-9.11, -11.27, 11.47], [-5.8, -0.96, 11.47], [-5.8, -5.16, 11.47], [-9.11, -7.07, 11.47], [-6.63, -9.17, 12.89], [-8.28, -3.06, 12.89], [-4.97, 0.0, 12.89], [-9.94, -6.11, 12.89], [-6.63, -11.27, 12.89], [-8.28, -0.95, 12.89], [-8.28, -5.16, 12.89], [-6.63, -7.07, 12.89], [-9.11, -9.17, 14.32], [-5.8, -3.06, 14.32], [-2.48, 0.0, 14.32], [-7.45, -6.11, 14.32], [-9.11, -11.27, 14.32], [-5.8, -0.95, 14.32], [-5.8, -5.16, 14.32], [-9.11, -7.07, 14.32], [-6.63, -9.17, 15.76], [-8.28, -3.06, 15.76], [-4.97, 0.0, 15.76], [-9.94, -6.11, 15.76], [-6.63, -11.27, 15.76], [-8.28, -0.95, 15.76], [-8.28, -5.16, 15.76], [-6.63, -7.07, 15.76], [-9.11, -9.17, 17.19], [-5.8, -3.06, 17.19], [-2.48, 0.0, 17.19], [-7.45, -6.11, 17.19], [-9.11, -11.27, 17.19], [-5.8, -0.95, 17.19], [-5.8, -5.16, 17.19], [-9.11, -7.07, 17.19], [-6.63, -9.17, 18.63], [-8.28, -3.06, 18.63], [-4.97, 0.0, 18.63], [-9.94, -6.11, 18.63], [-6.63, -11.27, 18.63], [-8.28, -0.95, 18.63], [-8.28, -5.16, 18.63], [-6.63, -7.07, 18.63], [-9.11, -9.16, 20.06], [-5.81, -3.06, 20.06], [-2.5, -0.0, 20.08], [-7.43, -6.11, 20.08], [-9.12, -11.27, 20.04], [-5.81, -0.97, 20.02], [-5.77, -5.17, 20.08], [-9.09, -7.06, 20.05], [-6.61, -9.16, 21.44], [-8.3, -3.04, 21.47], [-9.97, -12.22, 21.43], [-9.89, -6.11, 21.5], [-6.65, -11.26, 21.52], [-8.34, -0.94, 21.47], [-8.23, -5.15, 21.49], [-6.56, -7.06, 21.56], [-9.11, -9.14, 22.93], [-5.85, -3.09, 22.94], [-7.53, -12.14, 23.05], [-7.42, -6.05, 23.0], [-9.14, -11.22, 22.88], [-5.88, -0.99, 22.8], [-5.74, -5.2, 23.02], [-9.02, -7.07, 22.86], [-6.55, -9.08, 24.14], [-8.36, -3.14, 24.26], [-5.15, -0.02, 24.16], [-9.78, -6.18, 24.34], [-6.38, -11.14, 24.45], [-8.4, -1.06, 24.29], [-8.3, -5.16, 24.33], [-6.49, -6.98, 24.63], [-11.43, -9.17, 7.04], [-3.47, -3.06, 7.04], [-9.94, -0.0, 7.41], [-4.97, -6.12, 7.4], [-11.4, -11.29, 7.1], [-3.51, -0.94, 7.11], [-3.51, -5.18, 7.1], [-11.4, -7.05, 7.11], [-4.07, -9.17, 8.54], [-10.84, -3.06, 8.54], [-7.45, -0.0, 8.46], [-12.42, -6.11, 8.46], [-14.02, -11.24, 8.62], [-0.89, -0.98, 8.62], [-10.83, -5.13, 8.62], [-4.08, -7.09, 8.62], [-11.56, -9.17, 9.99], [-3.35, -3.06, 9.99], [-0.0, -0.0, 10.08], [-4.97, -6.11, 10.08], [-11.58, -11.28, 10.0], [-3.33, -0.95, 10.01], [-3.33, -5.17, 10.0], [-11.58, -7.06, 10.01], [-4.13, -9.17, 11.44], [-10.78, -3.06, 11.44], [-12.43, -12.22, 11.43], [-2.49, -6.11, 11.43], [-14.08, -11.27, 11.47], [-0.83, -0.96, 11.47], [-10.77, -5.16, 11.47], [-4.14, -7.07, 11.47], [-11.6, -9.17, 12.89], [-3.31, -3.06, 12.89], [-9.94, 0.0, 12.89], [-4.97, -6.11, 12.89], [-11.6, -11.27, 12.89], [-3.31, -0.95, 12.89], [-3.31, -5.16, 12.89], [-11.6, -7.07, 12.89], [-4.14, -9.17, 14.32], [-10.77, -3.06, 14.32], [-7.45, 0.0, 14.32], [-12.42, -6.11, 14.32], [-14.08, -11.27, 14.32], [-0.83, -0.95, 14.32], [-10.77, -5.16, 14.32], [-4.14, -7.07, 14.32], [-11.6, -9.17, 15.76], [-3.31, -3.06, 15.76], [-9.94, 0.0, 15.76], [-4.97, -6.11, 15.76], [-11.6, -11.27, 15.76], [-3.31, -0.95, 15.76], [-3.31, -5.16, 15.76], [-11.6, -7.07, 15.76], [-4.14, -9.17, 17.19], [-10.77, -3.06, 17.19], [-7.45, 0.0, 17.19], [-12.42, -6.11, 17.19], [-14.08, -11.27, 17.19], [-0.83, -0.95, 17.19], [-10.77, -5.16, 17.19], [-4.14, -7.07, 17.19], [-11.6, -9.17, 18.63], [-3.31, -3.06, 18.63], [-9.94, 0.0, 18.63], [-4.97, -6.11, 18.63], [-11.6, -11.27, 18.63], [-3.31, -0.95, 18.63], [-3.31, -5.16, 18.63], [-11.6, -7.07, 18.63], [-4.13, -9.17, 20.06], [-10.78, -3.06, 20.06], [-7.47, -0.0, 20.05], [-12.41, -6.12, 20.09], [-14.11, -11.26, 20.05], [-0.85, -0.95, 20.06], [-10.75, -5.16, 20.07], [-4.12, -7.07, 20.08], [-11.57, -9.17, 21.49], [-3.33, -3.05, 21.45], [-5.01, -12.22, 21.48], [-4.92, -6.11, 21.52], [-11.63, -11.27, 21.42], [-3.35, -0.94, 21.51], [-3.28, -5.17, 21.51], [-11.56, -7.06, 21.54], [-4.06, -9.21, 22.96], [-10.82, -3.1, 22.95], [-12.47, -12.21, 22.93], [-12.33, -6.09, 23.04], [-14.13, -11.33, 22.96], [-0.99, -1.0, 22.93], [-10.7, -5.19, 22.99], [-4.02, -7.09, 23.01], [-11.54, -9.13, 24.34], [-3.4, -2.79, 24.18], [-10.03, -0.23, 24.26], [-4.81, -6.14, 24.35], [-11.55, -11.16, 24.11], [-3.49, -0.72, 24.46], [-3.31, -4.92, 24.23], [-11.42, -7.04, 24.53], [-5.45, -5.72, 43.36], [-8.94, -0.34, 42.61], [-11.6, -8.59, 42.25], [-3.83, -7.86, 42.3], [-3.58, -5.72, 42.11], [-6.73, -5.66, 42.22], [-6.06, -9.59, 41.76], [-7.61, -4.12, 42.37], [-12.99, -9.91, 41.12], [-5.74, -5.34, 40.73], [-4.55, -8.95, 41.15], [-8.22, -9.12, 41.13], [-7.91, -6.86, 41.67], [-12.52, -12.02, 41.02], [-7.76, -2.0, 40.63], [-4.84, -11.74, 40.14], [-4.86, -8.19, 39.62], [-7.91, -8.68, 39.07], [-6.51, -6.75, 38.91], [-9.2, -6.17, 38.77], [-7.7, -2.08, 38.43], [-2.77, -5.65, 38.47], [-11.97, -9.55, 38.25], [-4.48, -5.84, 38.06], [-7.07, -4.8, 37.86], [-11.98, -7.05, 37.73], [-8.81, -4.89, 37.59], [-3.87, -8.43, 37.57], [-4.87, -10.44, 37.37], [-4.98, -3.74, 37.23], [-6.12, -7.92, 37.04], [-6.78, -2.49, 36.46], [-11.88, -11.17, 35.97], [-3.88, -8.71, 35.38], [-14.12, -11.01, 35.18], [-6.61, -9.87, 35.06], [-5.93, -7.77, 34.85], [-7.11, -1.98, 34.85], [-6.2, -5.55, 34.68], [-10.9, -6.96, 34.62], [-3.42, -6.09, 34.16], [-8.12, -7.49, 34.1], [-4.73, -4.95, 33.93], [-8.39, -5.27, 33.93], [-7.71, -3.18, 33.71], [-12.62, -8.14, 33.59], [-12.92, -10.44, 33.4], [-4.94, -7.99, 32.81], [-5.06, -4.44, 32.31], [-8.21, -5.12, 31.74], [-6.86, -3.2, 31.54], [-11.93, -8.71, 31.41], [-12.93, -10.72, 31.2], [-5.51, -8.16, 31.18], [-12.28, -6.0, 31.05], [-7.24, -8.33, 30.84], [-9.85, -7.22, 30.66], [-4.78, -9.55, 30.42], [-11.57, -7.39, 30.31], [-4.12, -4.84, 30.36], [-5.21, -6.82, 30.08], [-7.84, -6.33, 29.78], [-6.44, -4.35, 29.74], [-11.94, -10.92, 29.18], [-12.07, -7.4, 28.64], [-4.1, -5.08, 28.21], [-4.61, -7.26, 27.91], [-6.73, -6.11, 27.45], [-6.1, -3.99, 27.72], [-12.25, -10.24, 27.62], [-8.71, -7.76, 27.95], [-13.61, -9.13, 27.4], [-6.56, -8.75, 26.77], [-8.26, -3.49, 26.97], [-7.45, -7.26, 26.31], [-10.65, -7.51, 26.91], [-13.07, -11.38, 26.62], [-5.23, -10.55, 26.48], [-4.19, -6.47, 25.98], [-8.96, -7.52, 25.44], [-7.94, -11.83, 43.36], [-11.42, -6.45, 42.61], [-9.11, -2.48, 42.25], [-1.34, -1.75, 42.3], [-6.07, -11.84, 42.11], [-9.21, -11.77, 42.22], [-3.58, -3.48, 41.76], [-10.09, -10.23, 42.37], [-10.51, -3.8, 41.12], [-8.22, -11.45, 40.73], [-2.07, -2.84, 41.15], [-5.74, -3.01, 41.13], [-5.43, -0.75, 41.67], [-10.04, -5.9, 41.02], [-10.24, -8.11, 40.63], [-2.35, -5.62, 40.14], [-2.37, -2.08, 39.62], [-5.42, -2.57, 39.07], [-4.03, -0.64, 38.91], [-6.71, -0.06, 38.77], [-10.19, -8.19, 38.43], [-5.25, -11.76, 38.47], [-9.49, -3.44, 38.25], [-6.97, -11.95, 38.06], [-9.55, -10.91, 37.86], [-9.49, -0.93, 37.73], [-11.3, -11.0, 37.59], [-1.38, -2.32, 37.57], [-2.38, -4.33, 37.37], [-7.46, -9.85, 37.23], [-3.63, -1.81, 37.04], [-9.26, -8.6, 36.46], [-9.39, -5.06, 35.97], [-1.4, -2.6, 35.38], [-11.64, -4.9, 35.18], [-4.12, -3.75, 35.06], [-3.45, -1.66, 34.85], [-9.59, -8.09, 34.85], [-8.68, -11.66, 34.68], [-8.42, -0.85, 34.62], [-5.91, -12.2, 34.16], [-5.64, -1.38, 34.1], [-7.22, -11.06, 33.93], [-10.87, -11.38, 33.93], [-10.19, -9.29, 33.71], [-10.14, -2.03, 33.59], [-10.43, -4.33, 33.4], [-2.45, -1.88, 32.81], [-7.55, -10.55, 32.31], [-10.69, -11.24, 31.74], [-9.34, -9.31, 31.54], [-9.44, -2.6, 31.41], [-10.45, -4.61, 31.2], [-3.02, -2.04, 31.18], [-14.76, -12.11, 31.05], [-4.75, -2.16, 30.86], [-7.35, -1.08, 30.69], [-2.32, -3.48, 30.49], [-9.06, -1.28, 30.3], [-6.6, -10.96, 30.36], [-2.55, -0.77, 30.04], [-5.3, -0.16, 29.87], [-8.86, -10.48, 29.73], [-9.56, -4.94, 29.04], [-9.48, -1.37, 28.62], [-6.47, -11.11, 28.13], [-1.68, -1.13, 27.82], [-3.84, -0.16, 27.55], [-8.47, -10.0, 27.7], [-9.79, -4.19, 27.48], [-6.16, -1.64, 28.05], [-1.34, -3.25, 27.42], [-4.22, -2.93, 26.64], [-10.67, -9.73, 27.02], [-4.89, -1.33, 26.83], [-8.1, -1.25, 26.58], [-10.45, -5.36, 26.28], [-2.85, -4.69, 26.41], [-0.34, -0.6, 26.05], [-5.95, -0.95, 25.53]], "relaxed_positions_A": [[-6.46, -9.17, 7.04], [-8.44, -3.06, 7.04], [-4.97, -0.0, 7.41], [-9.94, -6.12, 7.4], [-6.43, -11.29, 7.1], [-8.48, -0.94, 7.11], [-8.48, -5.18, 7.1], [-6.43, -7.05, 7.11], [-9.04, -9.17, 8.54], [-5.87, -3.06, 8.54], [-2.48, -0.0, 8.46], [-7.45, -6.11, 8.46], [-9.05, -11.24, 8.62], [-5.86, -0.98, 8.62], [-5.86, -5.13, 8.62], [-9.05, -7.09, 8.62], [-6.59, -9.17, 9.99], [-8.32, -3.06, 9.99], [-4.97, -0.0, 10.08], [-9.94, -6.11, 10.08], [-6.61, -11.28, 10.0], [-8.3, -0.95, 10.01], [-8.3, -5.17, 10.0], [-6.61, -7.06, 10.01], [-9.1, -9.17, 11.44], [-5.81, -3.06, 11.44], [-7.46, -12.22, 11.43], [-7.45, -6.11, 11.43], [-9.11, -11.27, 11.47], [-5.8, -0.96, 11.47], [-5.8, -5.16, 11.47], [-9.11, -7.07, 11.47], [-6.63, -9.17, 12.89], [-8.28, -3.06, 12.89], [-4.97, 0.0, 12.89], [-9.94, -6.11, 12.89], [-6.63, -11.27, 12.89], [-8.28, -0.95, 12.89], [-8.28, -5.16, 12.89], [-6.63, -7.07, 12.89], [-9.11, -9.17, 14.32], [-5.8, -3.06, 14.32], [-2.48, 0.0, 14.32], [-7.45, -6.11, 14.32], [-9.11, -11.27, 14.32], [-5.8, -0.95, 14.32], [-5.8, -5.16, 14.32], [-9.11, -7.07, 14.32], [-6.63, -9.17, 15.76], [-8.28, -3.06, 15.76], [-4.97, 0.0, 15.76], [-9.94, -6.11, 15.76], [-6.63, -11.27, 15.76], [-8.28, -0.95, 15.76], [-8.28, -5.16, 15.76], [-6.63, -7.07, 15.76], [-9.11, -9.17, 17.19], [-5.8, -3.06, 17.19], [-2.48, 0.0, 17.19], [-7.45, -6.11, 17.19], [-9.11, -11.27, 17.19], [-5.8, -0.95, 17.19], [-5.8, -5.16, 17.19], [-9.11, -7.07, 17.19], [-6.63, -9.17, 18.63], [-8.28, -3.06, 18.63], [-4.97, 0.0, 18.63], [-9.94, -6.11, 18.63], [-6.63, -11.27, 18.63], [-8.28, -0.95, 18.63], [-8.28, -5.16, 18.63], [-6.63, -7.07, 18.63], [-9.12, -9.16, 20.06], [-5.8, -3.06, 20.05], [-2.5, -0.01, 20.08], [-7.43, -6.11, 20.07], [-9.12, -11.26, 20.04], [-5.81, -0.96, 20.03], [-5.77, -5.16, 20.08], [-9.08, -7.06, 20.07], [-6.61, -9.16, 21.41], [-8.3, -3.04, 21.47], [-9.97, -12.21, 21.44], [-9.89, -6.12, 21.51], [-6.65, -11.27, 21.53], [-8.34, -0.95, 21.48], [-8.24, -5.15, 21.5], [-6.56, -7.05, 21.56], [-9.12, -9.16, 22.94], [-5.84, -3.07, 22.93], [-7.53, -12.16, 23.04], [-7.42, -6.06, 22.98], [-9.14, -11.23, 22.89], [-5.88, -0.99, 22.8], [-5.74, -5.18, 23.01], [-9.01, -7.09, 22.9], [-6.57, -9.15, 24.08], [-8.34, -3.17, 24.28], [-5.15, -0.04, 24.17], [-9.79, -6.2, 24.4], [-6.41, -11.19, 24.46], [-8.4, -1.08, 24.3], [-8.26, -5.2, 24.38], [-6.46, -7.02, 24.5], [-11.43, -9.17, 7.04], [-3.47, -3.06, 7.04], [-9.94, -0.0, 7.41], [-4.97, -6.12, 7.4], [-11.4, -11.29, 7.1], [-3.51, -0.94, 7.11], [-3.51, -5.18, 7.1], [-11.4, -7.05, 7.11], [-4.07, -9.17, 8.54], [-10.84, -3.06, 8.54], [-7.45, -0.0, 8.46], [-12.42, -6.11, 8.46], [-14.02, -11.24, 8.62], [-0.89, -0.98, 8.62], [-10.83, -5.13, 8.62], [-4.08, -7.09, 8.62], [-11.56, -9.17, 9.99], [-3.35, -3.06, 9.99], [-0.0, -0.0, 10.08], [-4.97, -6.11, 10.08], [-11.58, -11.28, 10.0], [-3.33, -0.95, 10.01], [-3.33, -5.17, 10.0], [-11.58, -7.06, 10.01], [-4.13, -9.17, 11.44], [-10.78, -3.06, 11.44], [-12.43, -12.22, 11.43], [-2.49, -6.11, 11.43], [-14.08, -11.27, 11.47], [-0.83, -0.96, 11.47], [-10.77, -5.16, 11.47], [-4.14, -7.07, 11.47], [-11.6, -9.17, 12.89], [-3.31, -3.06, 12.89], [-9.94, 0.0, 12.89], [-4.97, -6.11, 12.89], [-11.6, -11.27, 12.89], [-3.31, -0.95, 12.89], [-3.31, -5.16, 12.89], [-11.6, -7.07, 12.89], [-4.14, -9.17, 14.32], [-10.77, -3.06, 14.32], [-7.45, 0.0, 14.32], [-12.42, -6.11, 14.32], [-14.08, -11.27, 14.32], [-0.83, -0.95, 14.32], [-10.77, -5.16, 14.32], [-4.14, -7.07, 14.32], [-11.6, -9.17, 15.76], [-3.31, -3.06, 15.76], [-9.94, 0.0, 15.76], [-4.97, -6.11, 15.76], [-11.6, -11.27, 15.76], [-3.31, -0.95, 15.76], [-3.31, -5.16, 15.76], [-11.6, -7.07, 15.76], [-4.14, -9.17, 17.19], [-10.77, -3.06, 17.19], [-7.45, 0.0, 17.19], [-12.42, -6.11, 17.19], [-14.08, -11.27, 17.19], [-0.83, -0.95, 17.19], [-10.77, -5.16, 17.19], [-4.14, -7.07, 17.19], [-11.6, -9.17, 18.63], [-3.31, -3.06, 18.63], [-9.94, 0.0, 18.63], [-4.97, -6.11, 18.63], [-11.6, -11.27, 18.63], [-3.31, -0.95, 18.63], [-3.31, -5.16, 18.63], [-11.6, -7.07, 18.63], [-4.12, -9.17, 20.07], [-10.77, -3.06, 20.06], [-7.47, -0.0, 20.05], [-12.4, -6.11, 20.09], [-14.11, -11.26, 20.06], [-0.85, -0.95, 20.07], [-10.74, -5.16, 20.08], [-4.12, -7.07, 20.08], [-11.58, -9.17, 21.51], [-3.33, -3.06, 21.45], [-5.01, -12.22, 21.48], [-4.91, -6.11, 21.51], [-11.63, -11.27, 21.43], [-3.36, -0.94, 21.51], [-3.27, -5.17, 21.51], [-11.54, -7.06, 21.54], [-4.05, -9.22, 22.99], [-10.81, -3.12, 22.96], [-12.48, -12.21, 22.94], [-12.3, -6.11, 23.04], [-14.13, -11.34, 22.98], [-0.99, -1.02, 22.93], [-10.68, -5.19, 23.01], [-4.01, -7.09, 23.0], [-11.55, -9.14, 24.4], [-3.38, -2.81, 24.2], [-10.03, -0.25, 24.27], [-4.78, -6.11, 24.31], [-11.54, -11.16, 24.13], [-3.49, -0.74, 24.45], [-3.28, -4.93, 24.24], [-11.43, -7.05, 24.53], [-5.5, -5.73, 43.37], [-8.98, -0.35, 42.62], [-11.64, -8.6, 42.27], [-3.87, -7.87, 42.31], [-3.63, -5.73, 42.13], [-6.77, -5.67, 42.23], [-6.11, -9.6, 41.78], [-7.65, -4.13, 42.38], [-13.04, -9.92, 41.13], [-5.78, -5.35, 40.74], [-4.6, -8.96, 41.16], [-8.27, -9.13, 41.15], [-7.96, -6.87, 41.69], [-12.57, -12.03, 41.03], [-7.8, -2.01, 40.64], [-4.88, -11.75, 40.15], [-4.9, -8.2, 39.63], [-7.95, -8.69, 39.09], [-6.55, -6.76, 38.92], [-9.24, -6.18, 38.78], [-7.75, -2.09, 38.44], [-2.81, -5.66, 38.48], [-12.02, -9.56, 38.26], [-4.53, -5.85, 38.08], [-7.11, -4.81, 37.87], [-12.02, -7.06, 37.74], [-8.86, -4.9, 37.6], [-3.91, -8.44, 37.59], [-4.91, -10.45, 37.38], [-5.02, -3.75, 37.25], [-6.16, -7.94, 37.05], [-6.82, -2.5, 36.48], [-11.92, -11.18, 35.98], [-3.93, -8.72, 35.39], [-14.17, -11.02, 35.2], [-6.65, -9.88, 35.08], [-5.98, -7.78, 34.86], [-7.15, -1.99, 34.86], [-6.24, -5.56, 34.69], [-10.95, -6.97, 34.63], [-3.47, -6.1, 34.17], [-8.17, -7.5, 34.11], [-4.78, -4.96, 33.94], [-8.43, -5.28, 33.94], [-7.75, -3.19, 33.72], [-12.67, -8.15, 33.6], [-12.96, -10.45, 33.41], [-4.98, -8.0, 32.82], [-5.1, -4.45, 32.32], [-8.25, -5.13, 31.75], [-6.9, -3.21, 31.55], [-11.97, -8.72, 31.42], [-12.98, -10.74, 31.22], [-5.55, -8.17, 31.2], [-12.32, -6.01, 31.06], [-7.29, -8.35, 30.89], [-9.91, -7.18, 30.8], [-4.83, -9.56, 30.43], [-11.61, -7.4, 30.35], [-4.15, -4.85, 30.38], [-5.28, -6.83, 30.09], [-7.91, -6.37, 29.8], [-6.48, -4.36, 29.75], [-11.96, -10.87, 29.19], [-12.13, -7.42, 28.69], [-4.13, -5.1, 28.24], [-4.66, -7.26, 27.93], [-6.84, -6.12, 27.44], [-6.13, -4.01, 27.72], [-12.27, -10.19, 27.62], [-8.85, -7.9, 28.31], [-13.64, -9.1, 27.36], [-6.58, -8.7, 26.76], [-8.29, -3.49, 27.0], [-7.29, -7.19, 26.11], [-10.53, -7.44, 27.14], [-13.09, -11.38, 26.66], [-5.25, -10.54, 26.48], [-4.37, -6.38, 25.99], [-8.92, -7.49, 25.58], [-7.98, -11.84, 43.37], [-11.47, -6.46, 42.62], [-9.16, -2.49, 42.27], [-1.39, -1.76, 42.31], [-6.11, -11.85, 42.13], [-9.26, -11.78, 42.23], [-3.62, -3.49, 41.78], [-10.14, -10.24, 42.38], [-10.55, -3.81, 41.13], [-8.27, -11.46, 40.74], [-2.11, -2.85, 41.16], [-5.78, -3.02, 41.15], [-5.47, -0.76, 41.69], [-10.08, -5.91, 41.03], [-10.29, -8.12, 40.64], [-2.39, -5.64, 40.15], [-2.42, -2.09, 39.63], [-5.47, -2.58, 39.09], [-4.07, -0.65, 38.92], [-6.76, -0.07, 38.78], [-10.23, -8.2, 38.44], [-5.3, -11.77, 38.48], [-9.53, -3.45, 38.26], [-7.01, -11.96, 38.08], [-9.6, -10.92, 37.87], [-9.54, -0.94, 37.74], [-11.34, -11.01, 37.6], [-1.43, -2.33, 37.59], [-2.43, -4.34, 37.38], [-7.51, -9.86, 37.25], [-3.67, -1.82, 37.05], [-9.31, -8.61, 36.48], [-9.44, -5.07, 35.98], [-1.44, -2.61, 35.39], [-11.68, -4.91, 35.2], [-4.17, -3.76, 35.08], [-3.49, -1.67, 34.86], [-9.63, -8.1, 34.86], [-8.73, -11.67, 34.69], [-8.46, -0.86, 34.63], [-5.95, -12.21, 34.17], [-5.68, -1.39, 34.11], [-7.26, -11.07, 33.94], [-10.92, -11.39, 33.94], [-10.24, -9.3, 33.72], [-10.18, -2.04, 33.6], [-10.48, -4.34, 33.41], [-2.49, -1.89, 32.82], [-7.59, -10.56, 32.32], [-10.74, -11.25, 31.75], [-9.39, -9.32, 31.55], [-9.49, -2.61, 31.42], [-10.49, -4.62, 31.22], [-3.07, -2.05, 31.2], [-14.81, -12.12, 31.06], [-4.8, -2.15, 30.88], [-7.4, -1.08, 30.7], [-2.37, -3.5, 30.52], [-9.11, -1.29, 30.31], [-6.64, -10.97, 30.37], [-2.56, -0.8, 30.05], [-5.34, -0.16, 29.88], [-8.88, -10.53, 29.77], [-9.66, -5.03, 28.99], [-9.53, -1.38, 28.64], [-6.5, -11.09, 28.13], [-1.71, -1.12, 27.82], [-3.89, -0.16, 27.58], [-8.5, -9.96, 27.75], [-9.82, -4.19, 27.46], [-6.2, -1.66, 28.07], [-1.36, -3.24, 27.4], [-4.24, -2.95, 26.68], [-10.7, -9.67, 27.01], [-4.92, -1.35, 26.86], [-8.11, -1.25, 26.59], [-10.47, -5.35, 26.24], [-2.88, -4.71, 26.43], [-0.34, -0.6, 26.06], [-5.95, -0.97, 25.54]], "largest_force_eV_per_A": 0.066}, "notes_on_the_results": {"warnings": ["The joined cell has rearranged, moving an atom of O in Y₂GeO₅ by 1.3 Å, and another search could end elsewhere."]}, "run_times": ["structure search with the learned potential PET-MAD and D3 (368 atoms): 1,701 s on 16 vCPUs (AMD EPYC).", "r²SCAN+rVV10 potentials and edges of a bulk crystal in our DFT code, 2 runs (8 to 32 atoms): 3 to 24 s each on 16 vCPUs (AMD EPYC, Intel Xeon).", "HSE06 band edges of a bulk crystal in our DFT code (8 atoms): 8 s on 16 vCPUs (AMD EPYC).", "HSE06 band edges of a bulk crystal in our DFT code (32 atoms): 8 s on 60 vCPUs (AMD EPYC).", "r²SCAN+rVV10 relaxation of a slab in our DFT code, 3 runs (160 to 368 atoms): 160 to 1,502 s each on 16 vCPUs (AMD EPYC, Intel Xeon).", "r²SCAN+rVV10 single point of a slab in our DFT code, 3 runs (160 to 368 atoms): 107 to 481 s each on 16 vCPUs (Intel Xeon)."]}